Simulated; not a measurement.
{"formula": "MgZn3W4O16", "space_group": "P2", "property": "band gap", "method": {"name": "HSE06, without phonons or spin–orbit coupling, but for the values that name the coupling", "program": "dft"}, "notes": ["Whether the gap is direct is left open, since the calculated cell is nearly 2 copies of a smaller one, whose bands it folds together.", "The change that spin–orbit coupling makes to the gap is from HSE06 made self-consistent with it."], "structure": {"cell": {"a": 6.757, "b": 5.714, "c": 6.815, "beta": 92.84}, "sites": [["Mg", "1a", 0, 0.0008, 0], ["Zn", "1d", 0.5, 0.0108, 0.5], ["Zn", "2e", 0.2513, 0.6512, 0.7499], ["W", "1b", 0, 0.1482, 0.5], ["W", "1c", 0.5, 0.1477, 0], ["W", "2e", 0.2488, 0.5138, 0.2502], ["O", "2e", 0.0456, 0.7092, 0.1969], ["O", "2e", 0.0491, 0.2247, 0.2353], ["O", "2e", 0.2012, 0.4382, 0.5156], ["O", "2e", 0.2047, 0.9552, 0.5519], ["O", "2e", 0.2957, 0.9554, 0.9484], ["O", "2e", 0.2981, 0.4375, 0.985], ["O", "2e", 0.4517, 0.2255, 0.2651], ["O", "2e", 0.4536, 0.7066, 0.3018]], "relaxed_in": "r²SCAN", "starting_structure": "a guess, made by putting other elements into another crystal's structure, and relaxing or resizing it with learned potentials"}, "values": {"band_gap_eV": 4.49, "gap_type": null, "least_direct_gap_eV": null, "band_gap_with_spin_orbit_eV": 4.48}, "ground_state": {"method": "r²SCAN", "program": "dft", "energy_above_hull_meV_per_atom": 0, "band_gap_eV": 3.41, "band_gap_with_spin_orbit_eV": 3.4, "magnetic_order": "none"}, "notes_on_the_results": {"on_the_method": {"known_error": "In our tests on 35 oxides of early transition metals to which it gave over 4 eV, HSE06's gap was always wider than the measured one, mostly an edge of absorption, by 1.0 eV on average."}}, "run_times": {"this_property": ["HSE06 single point with band energies, 2 runs (24 atoms): 28 s (3×3×3 k-mesh, bands at 2 k-points) and 49 s (24 k-points, bands at 7 k-points) on 16 vCPUs (AMD EPYC).", "HSE06+SOC single point with band energies (24 atoms, 3×3×3 k-mesh, bands at 2 k-points): 2.5 min on 32 vCPUs (AMD EPYC).", "Together these used 99 vCPU-minutes."]}}